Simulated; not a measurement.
{"material": "R-3m YOF(0001) on C2/c Nb₂O₅(001)", "family": "junctions of semiconductors and insulators", "design": {"substrate": "Nb2O5", "film": "YOF", "fit": 1}, "method": "One abrupt interface between two stoichiometric slabs in vacuum, at 0 K, with the film strained to the substrate. Indices are on the axes of each space group's standard setting. Each crystal was relaxed beforehand in r²SCAN+rVV10 in VASP. The learned potential PET-MAD ranked its faces and endings, and with D3 chose the arrangement, and but for magnetic metals and some other magnets set the film's thinning and inner displacements and each slab's far face, which DFT holds as they are. r²SCAN+rVV10 in our DFT code (PAW, 480 eV, dipole correction) relaxed up to 6 Å on each side of the interface, and the same atoms of each slab alone, for up to three pairs of endings. The values are those of the pair with the highest work of separation less the cost of its two cuts, which is the potential's less what the bare slabs gain in DFT. Band edges are those of the unstrained bulk crystals in HSE06, plus any spin–orbit shift from r²SCAN in VASP, lined up by the atoms' potentials in each slab's middle, and followed to the interface along any field there.", "check_against_measurements": {"summary": "The valence offsets were compared with published measurements on 103 pairs, whatever face was measured, and the conduction offsets on 40, many of them derived from measured gaps. They were 0.91 and 0.93 eV off (root mean square). Half of the valence offsets were within 0.38 eV, but 19 missed by over 1 eV, and the worst by 3.9 eV. Sorted afterwards, those with a face that is said to be made neutral by a partly filled plane, or with a warning of a field, did no better than predicting no change, and those with a gap of over 6 eV were about 1.2 eV off. The work and the dipole are unchecked. About a fifth of the library was added after this comparison: most of its magnets, ordered alloys and semimetals, every crystal of over 24 atoms, and those with Pr, Nd or a noble gas.", "properties": {"valence offset": {"bar": "missed, with a mean error in a change of 0.92 eV, against a bar of 0.35 and 1.76 for predicting no change", "least_change_taken_as_resolved": "0.95 eV"}, "conduction offset": {"bar": "missed, with a mean error in a change of 0.70 eV, against a bar of 0.35 and 1.42 for predicting no change", "least_change_taken_as_resolved": "0.95 eV"}}}, "known_limit": "Our DFT code often warns that a k-mesh, which is shifted off Γ, lacks the crystal's symmetry. For 107 bulk crystals with that warning, the HSE06 gaps were within 0.1 eV of VASP's. Its effect on the slabs is untested.", "warnings": ["Nothing tests how far the two crystals would react in time, or whether this interface could be grown. Other faces, endings or oxygen contents can give very different values."], "caution": "Some of these results are doubtful; see the notes after them.", "substrate": {"formula": "Nb2O5", "space_group": "C2/c", "lattice_lengths_A": [12.77, 4.868, 5.545], "face": "(001)", "cells_in_the_ending": 1, "outer_planes_before_relaxing": "O, O at 0.9 Å, Nb₂O at 1.5 Å, O at 2.2 Å", "on_the_relaxed_bare_face": "each element's outermost atom lies at a depth of 0.0 Å for O and 1.4 Å for Nb", "hse06_gap_eV": 4.11, "r2scan_rvv10_gap_without_spin_orbit_coupling_eV": 3.09, "spin_orbit_coupling_included": true, "bare_ionisation_energy_eV": 8.95, "bare_electron_affinity_eV": 4.84}, "film": {"formula": "YOF", "space_group": "R-3m", "lattice_lengths_A": [3.786, 3.786, 18.832], "face": "(0001)", "cells_in_the_ending": 1, "outer_planes_before_relaxing": "F, Y at 1.0 Å, O at 1.6 Å", "on_the_relaxed_bare_face": "each element's outermost atom lies at a depth of 0.0 Å for F, 1.1 Å for Y and 1.6 Å for O", "note": "The lattice lengths are the unstrained crystal's, and the bare levels the strained film's.", "hse06_gap_eV": 6.66, "r2scan_rvv10_gap_without_spin_orbit_coupling_eV": 5.47, "spin_orbit_coupling_included": true, "bare_ionisation_energy_eV": 7.61, "bare_electron_affinity_eV": 0.95}, "fit": "5 cells of YOF(0001) on 2 of Nb₂O₅(001), with [10-10] along [1-10], in 62.2 Å² and 188 atoms; the film is strained by +4.2% and −3.9% in the plane and +0.1% along its normal", "values": {"valence_offset_eV": 0.24, "conduction_offset_eV": 2.79, "work_of_separation_J_per_m2": 0.71, "shortest_distance_across_A": 2.07, "interface_dipole_eV": -1.11, "alignment": "staggered (type II), with the lower conduction edge in Nb₂O₅ and the higher valence edge in YOF"}, "standard_errors": {}, "definitions": {"valence_offset_eV": "The film's valence edge less the substrate's.", "conduction_offset_eV": "The film's conduction edge less the substrate's.", "work_of_separation_J_per_m2": "The energy to part the interface into two relaxed slabs, with the film still strained.", "shortest_distance_across_A": "The shortest distance between an atom of the substrate and one of the film.", "interface_dipole_eV": "How far joining raises the film's levels against the substrate's, from where a common vacuum level puts them."}, "search": ["the learned potential PET-MAD, with D3's dispersion, relaxed 32 placings, and has a work of separation of 0.74 J/m² for this one", "Nb₂O₅ ends, before relaxing and in one cell of its face, in O, O at 0.9 Å, Nb₂O at 1.5 Å, O at 2.2 Å", "YOF ends, before relaxing and in one cell of its face, in F, Y at 1.0 Å, O at 1.6 Å"], "other_endings": [], "bonding": "shortest distance across 2.07 Å (F–Nb, the film's atom first); contacts within 1.17 times their covalent radii and 0.7 Å of both atoms' shortest: F–Nb 3.2 per nm² at 2.07–2.20 Å, Y–O 4.8 per nm² at 2.27–2.90 Å", "structure": {"cell_A": [[2.434, 6.385, 0.0], [-7.302, 6.385, 0.0], [0.0, 0.0, 51.2]], "symbols": "O O Nb O Nb O O O O Nb O Nb O O O O Nb O Nb O O O O Nb O Nb O O O O Nb O Nb O O O O Nb O Nb O O O O Nb O Nb O O O O Nb O Nb O O O O Nb O Nb O O O O Nb O Nb O O O O Nb O Nb O O O O Nb O Nb O O O O Nb O Nb O O O O Nb O Nb O O F Y O O Y F F Y O O Y F F Y O O Y F F Y O O Y F F Y O O Y F F Y O O Y F F Y O O Y F F Y O O Y F F Y O O Y F F Y O O Y F F Y O O Y F F Y O O Y F F Y O O Y F F Y O O Y F F Y O O Y F", "substrate_atoms": 98, "positions_from_the_learned_potential_A": [[-2.63, 6.71, 6.64], [-5.02, 7.81, 7.59], [-3.57, 6.46, 8.03], [0.84, 4.54, 7.79], [-6.08, 9.13, 8.38], [-0.36, 1.91, 8.94], [-2.13, 5.8, 9.34], [-5.17, 9.39, 9.88], [-4.55, 6.79, 10.29], [-1.18, 5.74, 10.9], [-0.5, 3.96, 10.88], [-3.62, 8.52, 10.97], [0.35, 1.17, 11.6], [-5.15, 11.44, 12.11], [-4.59, 8.55, 12.47], [-0.35, 6.04, 12.98], [1.18, 5.02, 13.63], [0.49, 3.24, 13.63], [-6.13, 7.84, 13.63], [-2.79, 6.82, 14.28], [-4.59, 10.7, 14.79], [-5.14, 7.83, 15.15], [0.35, 5.32, 15.66], [-1.18, 4.3, 16.3], [-0.49, 2.52, 16.31], [-3.61, 7.12, 16.31], [-2.08, 6.1, 16.96], [-5.14, 9.98, 17.47], [-4.59, 7.11, 17.82], [-0.35, 4.6, 18.33], [1.18, 3.58, 18.98], [0.49, 1.8, 18.99], [-6.13, 6.4, 18.99], [-5.22, 11.77, 19.64], [-4.58, 9.25, 20.13], [-5.15, 6.39, 20.51], [0.34, 3.88, 21.02], [-3.62, 9.23, 21.64], [-2.9, 7.45, 21.65], [1.27, 5.71, 21.68], [-4.5, 11.07, 22.3], [-5.09, 8.52, 22.81], [0.31, 5.7, 23.23], [-0.34, 3.23, 23.64], [-6.15, 8.77, 24.28], [-6.51, 6.86, 24.56], [-1.14, 5.12, 24.53], [-5.16, 10.28, 24.83], [-0.23, 5.23, 26.05], [-0.2, 0.32, 6.64], [-0.16, 7.81, 7.59], [1.3, 6.46, 8.03], [-4.03, 4.54, 7.79], [-1.21, 9.13, 8.38], [-2.79, 8.3, 8.94], [-4.56, 12.18, 9.34], [-2.74, 3.0, 9.88], [0.32, 6.79, 10.29], [-6.05, 5.74, 10.9], [-2.93, 10.35, 10.88], [-1.18, 2.14, 10.97], [-2.08, 7.55, 11.6], [-2.71, 5.05, 12.11], [-2.16, 2.17, 12.47], [-5.22, 6.04, 12.98], [-3.69, 5.02, 13.63], [-1.95, 9.63, 13.63], [-1.26, 7.84, 13.63], [-0.35, 0.44, 14.28], [-2.16, 4.31, 14.79], [-0.28, 7.83, 15.15], [-4.52, 5.32, 15.66], [-3.61, 10.69, 16.3], [-2.92, 8.91, 16.31], [1.26, 7.12, 16.31], [-6.95, 6.1, 16.96], [-2.71, 3.59, 17.47], [0.28, 7.11, 17.82], [-5.22, 4.6, 18.33], [-3.69, 3.58, 18.98], [-1.95, 8.19, 18.99], [-1.26, 6.4, 18.99], [-2.79, 5.38, 19.64], [-2.18, 2.86, 20.17], [-0.28, 6.38, 20.51], [-2.08, 10.27, 21.02], [-1.2, 2.93, 21.67], [-0.52, 1.1, 21.73], [-3.6, 5.68, 21.67], [-2.09, 4.66, 22.33], [-0.21, 8.5, 23.01], [-4.52, 5.65, 23.22], [-2.71, 9.52, 23.66], [-1.21, 8.75, 24.44], [-1.85, 6.87, 24.55], [-3.64, 11.41, 24.37], [-2.51, 3.83, 25.12], [-5.23, 4.59, 25.86], [0.86, 6.45, 44.56], [-6.81, 6.75, 43.47], [-5.17, 11.08, 42.91], [-6.82, 6.73, 41.22], [-4.7, 7.2, 40.66], [0.8, 6.3, 39.59], [-0.83, 2.02, 38.24], [0.79, 6.27, 37.19], [-6.82, 6.74, 36.63], [0.79, 6.26, 34.92], [-6.82, 6.73, 34.36], [-5.2, 10.98, 33.3], [-6.86, 6.65, 31.95], [-4.76, 7.02, 30.95], [0.83, 6.23, 30.28], [-0.97, 1.95, 28.54], [0.83, 6.2, 27.99], [-6.84, 6.55, 27.18], [-2.06, 3.9, 44.56], [0.0, 4.2, 43.47], [-0.79, 2.14, 42.91], [-0.0, 4.18, 41.22], [-5.18, 11.03, 40.66], [-2.12, 3.75, 39.59], [-1.31, 5.85, 38.24], [-2.13, 3.72, 37.19], [-0.01, 4.18, 36.63], [-2.13, 3.71, 34.92], [-0.01, 4.17, 34.36], [-0.82, 2.04, 33.3], [-0.04, 4.1, 31.93], [-5.25, 10.84, 30.85], [-2.17, 3.71, 30.26], [-1.25, 5.72, 28.59], [-2.22, 3.69, 27.96], [0.27, 2.57, 26.15], [-5.47, 5.17, 44.56], [-3.41, 5.48, 43.47], [-1.76, 9.8, 42.91], [-3.41, 5.45, 41.22], [-1.29, 5.92, 40.66], [-5.53, 5.02, 39.59], [-4.72, 7.12, 38.24], [-5.53, 4.99, 37.19], [-3.41, 5.46, 36.63], [-5.54, 4.98, 34.92], [-3.42, 5.45, 34.36], [-1.79, 9.71, 33.3], [-3.43, 5.36, 31.94], [-1.31, 5.75, 30.85], [-5.58, 4.9, 30.35], [-4.75, 6.96, 28.77], [-5.52, 4.96, 28.06], [-3.37, 5.46, 27.2], [-2.55, 7.73, 44.56], [-0.49, 8.03, 43.47], [-1.28, 5.97, 42.91], [-0.49, 8.01, 41.22], [-0.8, 2.09, 40.66], [-2.61, 7.58, 39.59], [-1.8, 9.68, 38.24], [-2.61, 7.55, 37.19], [-0.49, 8.01, 36.63], [-2.62, 7.54, 34.92], [-0.5, 8.0, 34.36], [-1.31, 5.87, 33.3], [-0.5, 7.92, 31.93], [-0.88, 1.94, 30.84], [-2.6, 7.49, 30.33], [-1.85, 9.53, 28.57], [-2.66, 7.43, 28.07], [-0.78, 8.15, 26.52], [-5.96, 9.01, 44.56], [-3.89, 9.31, 43.47], [-4.68, 7.25, 42.91], [-3.9, 9.28, 41.22], [-1.77, 9.75, 40.66], [-6.01, 8.85, 39.59], [-5.21, 10.95, 38.24], [-6.02, 8.82, 37.19], [-3.9, 9.29, 36.63], [-6.02, 8.82, 34.92], [-3.9, 9.28, 34.36], [-4.72, 7.15, 33.3], [-3.94, 9.17, 31.94], [-1.83, 9.58, 30.87], [-6.07, 8.76, 30.34], [-5.3, 10.74, 28.51], [-6.0, 8.62, 28.07], [-4.11, 8.56, 26.78]], "relaxed_positions_A": [[-2.63, 6.71, 6.64], [-5.02, 7.81, 7.59], [-3.57, 6.46, 8.03], [0.84, 4.54, 7.79], [-6.08, 9.13, 8.38], [-0.36, 1.91, 8.94], [-2.13, 5.8, 9.34], [-5.17, 9.39, 9.88], [-4.55, 6.79, 10.29], [-1.18, 5.74, 10.9], [-0.5, 3.96, 10.88], [-3.62, 8.52, 10.97], [0.35, 1.17, 11.6], [-5.15, 11.44, 12.11], [-4.59, 8.55, 12.47], [-0.35, 6.04, 12.98], [1.18, 5.02, 13.63], [0.49, 3.24, 13.63], [-6.13, 7.84, 13.63], [-2.79, 6.82, 14.28], [-4.59, 10.7, 14.79], [-5.14, 7.83, 15.15], [0.35, 5.32, 15.66], [-1.18, 4.3, 16.3], [-0.49, 2.52, 16.31], [-3.61, 7.12, 16.31], [-2.08, 6.1, 16.96], [-5.14, 9.98, 17.47], [-4.59, 7.11, 17.82], [-0.35, 4.6, 18.33], [1.18, 3.58, 18.98], [0.49, 1.8, 18.99], [-6.13, 6.4, 18.99], [-5.22, 11.77, 19.64], [-4.59, 9.25, 20.13], [-5.15, 6.39, 20.5], [0.34, 3.88, 21.01], [-3.61, 9.22, 21.64], [-2.89, 7.45, 21.63], [1.28, 5.71, 21.68], [-4.5, 11.08, 22.28], [-5.1, 8.51, 22.8], [0.32, 5.7, 23.23], [-0.34, 3.22, 23.63], [-6.14, 8.75, 24.28], [-6.52, 6.84, 24.55], [-1.14, 5.12, 24.51], [-5.17, 10.29, 24.81], [-0.22, 5.23, 26.03], [-0.2, 0.32, 6.64], [-0.16, 7.81, 7.59], [1.3, 6.46, 8.03], [-4.03, 4.54, 7.79], [-1.21, 9.13, 8.38], [-2.79, 8.3, 8.94], [-4.56, 12.18, 9.34], [-2.74, 3.0, 9.88], [0.32, 6.79, 10.29], [-6.05, 5.74, 10.9], [-2.93, 10.35, 10.88], [-1.18, 2.14, 10.97], [-2.08, 7.55, 11.6], [-2.71, 5.05, 12.11], [-2.16, 2.17, 12.47], [-5.22, 6.04, 12.98], [-3.69, 5.02, 13.63], [-1.95, 9.63, 13.63], [-1.26, 7.84, 13.63], [-0.35, 0.44, 14.28], [-2.16, 4.31, 14.79], [-0.28, 7.83, 15.15], [-4.52, 5.32, 15.66], [-3.61, 10.69, 16.3], [-2.92, 8.91, 16.31], [1.26, 7.12, 16.31], [-6.95, 6.1, 16.96], [-2.71, 3.59, 17.47], [0.28, 7.11, 17.82], [-5.22, 4.6, 18.33], [-3.69, 3.58, 18.98], [-1.95, 8.19, 18.99], [-1.26, 6.4, 18.99], [-2.79, 5.38, 19.64], [-2.18, 2.86, 20.17], [-0.27, 6.39, 20.5], [-2.08, 10.27, 21.01], [-1.19, 2.92, 21.67], [-0.5, 1.1, 21.72], [-3.59, 5.67, 21.67], [-2.09, 4.66, 22.32], [-0.21, 8.5, 22.99], [-4.52, 5.66, 23.22], [-2.72, 9.52, 23.63], [-1.22, 8.75, 24.43], [-1.85, 6.87, 24.53], [-3.64, 11.39, 24.36], [-2.51, 3.83, 25.09], [-5.22, 4.54, 25.84], [0.86, 6.44, 44.52], [-6.81, 6.74, 43.44], [-5.16, 11.07, 42.87], [-6.81, 6.72, 41.18], [-4.69, 7.19, 40.62], [0.81, 6.29, 39.55], [-0.82, 2.0, 38.21], [0.8, 6.26, 37.15], [-6.81, 6.72, 36.6], [0.8, 6.25, 34.88], [-6.82, 6.72, 34.32], [-5.19, 10.97, 33.27], [-6.85, 6.64, 31.94], [-4.75, 7.0, 30.93], [0.84, 6.21, 30.27], [-0.96, 1.93, 28.54], [0.84, 6.17, 27.99], [-6.83, 6.53, 27.18], [-2.06, 3.89, 44.52], [0.01, 4.19, 43.44], [-0.78, 2.13, 42.87], [0.0, 4.16, 41.18], [-5.17, 11.02, 40.62], [-2.11, 3.73, 39.55], [-1.31, 5.84, 38.21], [-2.12, 3.7, 37.15], [0.0, 4.17, 36.6], [-2.12, 3.7, 34.88], [-0.0, 4.16, 34.32], [-0.81, 2.03, 33.27], [-0.04, 4.08, 31.91], [-5.25, 10.81, 30.84], [-2.16, 3.69, 30.26], [-1.24, 5.7, 28.58], [-2.21, 3.68, 27.98], [0.28, 2.57, 26.14], [-5.46, 5.16, 44.52], [-3.4, 5.47, 43.44], [-1.75, 9.79, 42.87], [-3.4, 5.44, 41.18], [-1.28, 5.91, 40.62], [-5.52, 5.01, 39.55], [-4.71, 7.11, 38.21], [-5.53, 4.98, 37.15], [-3.41, 5.45, 36.6], [-5.53, 4.97, 34.88], [-3.41, 5.44, 34.32], [-1.79, 9.69, 33.27], [-3.42, 5.35, 31.93], [-1.3, 5.74, 30.84], [-5.57, 4.89, 30.35], [-4.74, 6.94, 28.76], [-5.51, 4.94, 28.06], [-3.36, 5.44, 27.19], [-2.54, 7.72, 44.52], [-0.48, 8.02, 43.44], [-1.27, 5.96, 42.87], [-0.48, 8.0, 41.18], [-0.79, 2.08, 40.62], [-2.6, 7.57, 39.55], [-1.79, 9.67, 38.21], [-2.61, 7.54, 37.15], [-0.49, 8.0, 36.6], [-2.61, 7.53, 34.88], [-0.49, 7.99, 34.32], [-1.3, 5.86, 33.27], [-0.49, 7.91, 31.91], [-0.88, 1.92, 30.83], [-2.6, 7.47, 30.31], [-1.85, 9.51, 28.57], [-2.66, 7.41, 28.07], [-0.79, 8.15, 26.5], [-5.95, 8.99, 44.52], [-3.88, 9.3, 43.44], [-4.68, 7.24, 42.87], [-3.89, 9.27, 41.18], [-1.77, 9.74, 40.62], [-6.01, 8.84, 39.55], [-5.2, 10.94, 38.21], [-6.01, 8.81, 37.15], [-3.89, 9.28, 36.6], [-6.02, 8.8, 34.88], [-3.89, 9.27, 34.32], [-4.71, 7.14, 33.27], [-3.93, 9.15, 31.92], [-1.83, 9.56, 30.86], [-6.07, 8.74, 30.33], [-5.29, 10.71, 28.51], [-6.0, 8.59, 28.07], [-4.12, 8.51, 26.74]], "largest_force_eV_per_A": 0.02}, "notes_on_the_results": {"warnings": ["The joined cell has rearranged, moving an atom of F in YOF by 1.8 Å, and another search could end elsewhere.", "The crystals have begun to react or mix, and the values include that. These atoms have lost at least half of their shortest bonds to their own crystal, and are bonded to the other: 1 F of YOF (from Y to Nb)."]}, "run_times": ["structure search with the learned potential PET-MAD and D3 (188 atoms): 449 s on 16 vCPUs (AMD EPYC).", "r²SCAN+rVV10 potentials and edges of a bulk crystal in our DFT code, 2 runs (6 to 14 atoms): 8 to 11 s each on 16 vCPUs (AMD EPYC, Intel Xeon).", "HSE06 band edges of a bulk crystal in our DFT code, 2 runs (6 to 14 atoms): 9 to 19 s each on 16 vCPUs (AMD EPYC, Intel Xeon).", "r²SCAN+rVV10 relaxation of a slab in our DFT code, 3 runs (90 to 188 atoms): 102 to 496 s each on 16 vCPUs (AMD EPYC, Intel Xeon).", "r²SCAN+rVV10 single point of a slab in our DFT code, 3 runs (90 to 188 atoms): 56 to 556 s each on 16 vCPUs (AMD EPYC)."]}